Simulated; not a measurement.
{"material": "C2/m CuAl(11-2) on P4₂/mnm FeGa₃(101)", "family": "metals on semiconductors and insulators", "design": {"substrate": "FeGa3", "film": "CuAl", "fit": 1}, "method": "One abrupt interface between two stoichiometric slabs in vacuum, at 0 K, with the film strained to the substrate. Indices are on the axes of each space group's standard setting. Each crystal was relaxed beforehand in r²SCAN+rVV10 in VASP. The learned potential PET-MAD ranked its faces and endings, and with D3 chose the arrangement, and but for magnetic metals and some other magnets set the film's thinning and inner displacements and each slab's far face, which DFT holds as they are. r²SCAN+rVV10 in our DFT code (PAW, 480 eV, dipole correction) relaxed up to 6 Å on each side of the interface, and the same atoms of each slab alone, for up to three pairs of endings. The values are those of the pair with the highest work of separation less the cost of its two cuts, which is the potential's less what the bare slabs gain in DFT. Band edges are those of the unstrained bulk crystals in HSE06, plus any spin–orbit shift from r²SCAN in VASP, lined up by the atoms' potentials in each slab's middle, and followed to the interface along any field there.", "check_against_measurements": {"summary": "The barriers were compared with published measurements on 249 pairs, whatever face was measured and with a pair's two barriers related by its measured gap, and were 0.45 eV off for electrons and 0.53 for holes (root mean square), with the largest misses on wide gaps. Their differences between two substrates under one metal beat predicting none, though for electrons only narrowly without the gaps of over 5 eV, but those between two metals on one substrate didn't: they were 0.44 eV off against 0.38, though 70% of those measured at 0.2 eV or more had the right sign. The works were compared with those of 62 pairs, mostly from liquid drops on ceramics or glass and then raised by 28% (the median by which the solid metals' calculated surface energies exceed their liquids' measured surface tensions), and were 0.76 J/m² too high on average, most of all on nitrides, SiC and diamond, and their differences were worse than predicting none (1.04 against 0.54 J/m²). The dipole is unchecked. Where two metals' barriers were calculated to differ by 0.65 eV or more, the measured difference was typically a third of that, so a ranking of metals is the calculation's, and may not hold in real contacts. The 25 electron barriers that were calculated at 0.6 eV or less, with 1.5 eV or more for holes, were 0.5 eV too low on average. About a fifth of the library was added after this comparison: most of its magnets, ordered alloys and semimetals, every crystal of over 24 atoms, and those with Pr, Nd or a noble gas. Eleven electron barriers with those metals, seven of them Cr's, were then 0.77 eV off, or 0.43 without Cr on BN, which was 2.2 eV too low. Three more were stopped unfinished.", "properties": {"electron barrier": {"bar": "missed, with an error in a change of substrate of 0.63 eV, against a bar of 0.40 and 1.31 for predicting no change", "least_change_taken_as_resolved": "0.65 eV"}, "hole barrier": {"bar": "missed, with an error in a change of substrate of 0.80 eV, against a bar of 0.40 and 1.71 for predicting no change", "least_change_taken_as_resolved": "0.8 eV"}}, "failed": {"a barrier's change between two metals on one substrate": "an error of 0.44 eV, against a bar of 0.40 and 0.38 for predicting no change", "work of separation": "an error in a change of 1.04 J/m², against a bar of 0.45 and 0.54 for predicting no change"}}, "known_limit": "Against measurements of liquid metals on crystals with a gap, this method's works of separation did worse than predicting no change. They are those of ideal, clean faces, and can be many times the measured ones, above all on diamond, SiC and nitrides.", "warnings": ["Nothing tests how far the two crystals would react in time, or whether this interface could be grown. Other faces, endings or oxygen contents can give very different values."], "caution": "Some of these results are doubtful; see the notes after them.", "substrate": {"formula": "FeGa3", "space_group": "P4_2/mnm", "lattice_lengths_A": [6.168, 6.168, 6.461], "face": "(101)", "cells_in_the_ending": 1, "outer_planes_before_relaxing": "Ga, Ga₂ at 0.5 Å, Fe₂ at 1.5 Å, Ga₂ at 1.9 Å (the cut goes through a plane of Ga₂, and leaves it partly filled, with Ga)", "on_the_relaxed_bare_face": "each element's outermost atom lies at a depth of 0.0 Å for Ga and 1.2 Å for Fe", "hse06_gap_eV": 0.92, "r2scan_rvv10_gap_without_spin_orbit_coupling_eV": 0.58, "spin_orbit_coupling_included": true, "bare_ionisation_energy_eV": 4.96, "bare_electron_affinity_eV": 4.04}, "film": {"formula": "CuAl", "space_group": "C2/m", "lattice_lengths_A": [11.932, 4.062, 6.834], "face": "(11-2)", "cells_in_the_ending": 1, "outer_planes_before_relaxing": "Cu, CuAl at 0.6 Å, CuAl₂ at 1.1 Å, CuAl at 1.5 Å", "on_the_relaxed_bare_face": "each element's outermost atom lies at a depth of 0.0 Å for Cu and 0.3 Å for Al", "note": "The lattice lengths are the unstrained crystal's, and the bare levels the strained film's.", "bare_work_function_eV": 4.44}, "fit": "1 cell of CuAl(11-2) on 1 of FeGa₃(101), with [1-10] along [010], in 55.1 Å² and 130 atoms; the film is strained by +4.6% and −2.1% in the plane and −0.5% along its normal", "values": {"electron_barrier_eV": 0.52, "hole_barrier_eV": 0.4, "work_of_separation_J_per_m2": 2.92, "shortest_distance_across_A": 2.33, "interface_dipole_eV": -0.12}, "standard_errors": {"work_of_separation_J_per_m2": 0.04, "electron_barrier_eV": 0.08, "hole_barrier_eV": 0.08, "interface_dipole_eV": 0.17, "shortest_distance_across_A": 0.04}, "definitions": {"electron_barrier_eV": "The substrate's conduction edge less the Fermi level.", "hole_barrier_eV": "The Fermi level less the substrate's valence edge.", "work_of_separation_J_per_m2": "The energy to part the interface into two relaxed slabs, with the film still strained.", "shortest_distance_across_A": "The shortest distance between an atom of the substrate and one of the film.", "interface_dipole_eV": "How far joining raises the film's levels against the substrate's, from where a common vacuum level puts them.", "standard_errors": "Rough allowances for tied endings, a field in a slab, charge in r²SCAN's bands or a semimetal's gap on the k-mesh. They aren't statistical, and leave out the method's own error."}, "search": ["the learned potential PET-MAD, with D3's dispersion, relaxed 108 placings of 9 pairs of endings, and has a work of separation of 2.99 J/m² for this one", "FeGa₃ ends, before relaxing and in one cell of its face, in Ga, Ga₂ at 0.5 Å, Fe₂ at 1.5 Å, Ga₂ at 1.9 Å (the cut goes through a plane of Ga₂, and leaves it partly filled, with Ga)", "CuAl ends, before relaxing and in one cell of its face, in Cu, CuAl at 0.6 Å, CuAl₂ at 1.1 Å, CuAl at 1.5 Å"], "other_endings": ["in the same DFT with FeGa₃ ending in Ga, Ga₂ at 0.4 Å, Fe₂ at 0.7 Å, Ga₂ at 1.7 Å (the cut goes through a plane of Ga₂, and leaves it partly filled, with Ga) and CuAl ending in CuAl, CuAl₂ at 0.6 Å, CuAl at 0.9 Å, CuAl at 1.4 Å, which ranks 0.06 J/m² behind: electron barrier 0.38 eV, hole barrier 0.54 eV, dipole +0.14 eV and work of separation 2.94 J/m², with a bare ionisation energy of 4.78 eV for FeGa₃, a bare work function of 4.38 eV for CuAl and Al–Fe nearest across (its joined cell's furthest atom, of Ga, moved 0.86 Å; less sure, for states deep in a bare slab's gap)", "in the same DFT with FeGa₃ ending in Ga, Ga₂ at 0.4 Å, Fe₂ at 0.7 Å, Ga₂ at 1.7 Å (the cut goes through a plane of Ga₂, and leaves it partly filled, with Ga), which ranks 0.17 J/m² behind: electron barrier 0.37 eV, hole barrier 0.56 eV, dipole +0.22 eV and work of separation 2.84 J/m², with a bare ionisation energy of 4.78 eV for FeGa₃ and Cu–Ga nearest across (its joined cell's furthest atom, of Ga, moved 0.67 Å; less sure, for states deep in a bare slab's gap)", "another pair of endings ties with the first, in this ranking or in the potential's alone, so its values could have come first"], "bonding": "shortest distance across 2.33 Å (Al–Fe, the film's atom first); contacts within 1.17 times their covalent radii and 0.7 Å of both atoms' shortest: Al–Fe 3.6 per nm² at 2.33–2.47 Å, Cu–Ga 16.3 per nm² at 2.39–2.88 Å, Cu–Fe 3.6 per nm² at 2.52–2.74 Å, Al–Ga 7.3 per nm² at 2.59–2.84 Å", "structure": {"cell_A": [[6.168, 0.0, 0.0], [0.0, 8.932, 0.0], [0.0, 0.0, 48.0]], "symbols": "Ga Ga Ga Fe Fe Ga Ga Ga Ga Ga Ga Fe Fe Ga Ga Ga Ga Ga Ga Fe Fe Ga Ga Ga Ga Ga Ga Fe Fe Ga Ga Ga Ga Ga Ga Fe Fe Ga Ga Ga Ga Ga Ga Fe Fe Ga Ga Ga Ga Ga Ga Fe Fe Ga Ga Ga Ga Ga Ga Fe Fe Ga Ga Ga Ga Ga Ga Fe Fe Ga Ga Ga Ga Ga Ga Fe Fe Ga Ga Ga Cu Al Al Cu Al Cu Al Al Cu Cu Cu Al Al Cu Al Cu Al Al Cu Cu Cu Al Al Cu Al Cu Al Al Cu Cu Cu Al Al Cu Al Cu Al Al Cu Cu Cu Al Al Cu Al Cu Al Al Cu Cu", "substrate_atoms": 80, "positions_from_the_learned_potential_A": [[3.17, 2.81, 7.02], [3.97, 5.5, 7.24], [5.2, 1.16, 7.17], [0.87, 0.27, 8.42], [2.16, 4.58, 8.34], [0.86, 2.66, 8.56], [2.05, 7.11, 8.52], [3.06, 0.81, 8.99], [6.16, 5.36, 8.7], [5.24, 7.92, 9.26], [4.06, 3.53, 9.51], [5.2, 1.48, 9.73], [4.04, 5.96, 9.67], [2.05, 4.87, 10.72], [0.94, 0.35, 10.79], [3.09, 7.43, 11.2], [0.0, 2.96, 11.23], [4.03, 1.07, 11.71], [5.23, 5.56, 11.66], [0.97, 4.42, 12.76], [2.12, 8.89, 12.76], [0.96, 6.86, 13.1], [2.13, 2.39, 13.1], [3.08, 5.09, 13.46], [0.0, 0.62, 13.46], [5.21, 3.32, 13.83], [4.04, 7.79, 13.83], [5.2, 5.76, 14.16], [4.05, 1.29, 14.16], [2.13, 0.18, 15.21], [0.96, 4.64, 15.21], [3.08, 2.75, 15.69], [0.0, 7.22, 15.69], [4.04, 5.33, 16.17], [5.21, 0.86, 16.17], [0.97, 8.68, 17.22], [2.12, 4.21, 17.22], [0.96, 2.18, 17.56], [2.13, 6.65, 17.56], [3.08, 0.41, 17.92], [0.0, 4.88, 17.92], [5.21, 7.58, 18.29], [4.04, 3.11, 18.29], [5.2, 1.08, 18.62], [4.05, 5.55, 18.62], [2.13, 4.44, 19.67], [0.96, 8.9, 19.67], [3.08, 7.01, 20.15], [0.0, 2.54, 20.15], [4.04, 0.65, 20.63], [5.21, 5.12, 20.63], [0.97, 4.01, 21.69], [2.12, 8.47, 21.69], [0.96, 6.44, 22.02], [2.13, 1.98, 22.02], [3.08, 4.67, 22.38], [0.0, 0.21, 22.38], [5.21, 2.91, 22.75], [4.04, 7.37, 22.75], [5.2, 5.34, 23.08], [4.05, 0.87, 23.08], [2.15, 8.67, 24.18], [0.95, 4.22, 24.13], [3.08, 2.35, 24.59], [0.04, 6.78, 24.66], [4.03, 4.95, 25.09], [5.19, 0.43, 25.07], [0.98, 8.26, 26.2], [2.13, 3.82, 26.09], [0.98, 1.78, 26.41], [2.23, 6.3, 26.63], [3.08, 8.89, 27.04], [6.16, 4.48, 26.8], [5.2, 7.12, 27.33], [3.97, 2.66, 27.19], [5.23, 0.66, 27.43], [4.06, 5.08, 27.59], [2.0, 4.14, 28.46], [0.89, 8.57, 28.64], [6.08, 2.32, 28.9], [1.48, 3.71, 40.98], [0.85, 6.07, 40.64], [1.21, 1.33, 40.53], [2.75, 7.76, 40.58], [3.35, 5.12, 40.67], [3.52, 2.52, 40.3], [4.77, 0.32, 40.25], [5.6, 3.81, 39.83], [4.83, 6.72, 39.75], [0.65, 8.17, 39.31], [2.7, 0.58, 38.67], [1.96, 3.29, 38.51], [2.66, 6.94, 38.27], [4.01, 4.74, 38.15], [4.43, 2.09, 38.0], [4.83, 8.42, 37.79], [6.15, 6.19, 37.74], [0.73, 0.97, 37.35], [6.1, 3.63, 37.24], [1.97, 5.08, 36.71], [3.99, 6.51, 36.19], [3.19, 0.23, 36.16], [3.96, 3.93, 35.77], [5.27, 1.69, 35.65], [5.7, 8.01, 35.49], [6.12, 5.4, 35.33], [1.26, 3.17, 35.21], [2.03, 6.86, 34.82], [1.25, 0.58, 34.78], [3.26, 2.03, 34.26], [5.29, 3.48, 33.76], [4.49, 6.16, 33.64], [5.24, 0.89, 33.25], [0.4, 7.61, 33.15], [0.83, 5.02, 33.04], [1.27, 2.36, 32.83], [2.58, 0.11, 32.76], [3.33, 3.85, 32.39], [2.57, 6.47, 32.23], [4.55, 7.89, 31.67], [0.34, 0.49, 31.19], [5.73, 3.12, 31.33], [0.42, 6.77, 30.73], [1.67, 4.57, 30.8], [2.18, 1.94, 30.48], [2.42, 8.26, 30.44], [3.77, 6.18, 29.8], [4.38, 0.44, 29.62], [3.89, 3.53, 29.85], [5.89, 4.87, 29.34]], "relaxed_positions_A": [[3.17, 2.81, 7.02], [3.97, 5.5, 7.24], [5.2, 1.16, 7.17], [0.87, 0.27, 8.42], [2.16, 4.58, 8.34], [0.86, 2.66, 8.56], [2.05, 7.11, 8.52], [3.06, 0.81, 8.99], [6.16, 5.36, 8.7], [5.24, 7.92, 9.26], [4.06, 3.53, 9.51], [5.2, 1.48, 9.73], [4.04, 5.96, 9.67], [2.05, 4.87, 10.72], [0.94, 0.35, 10.79], [3.09, 7.43, 11.2], [0.0, 2.96, 11.23], [4.03, 1.07, 11.71], [5.23, 5.56, 11.66], [0.97, 4.42, 12.76], [2.12, 8.89, 12.76], [0.96, 6.86, 13.1], [2.13, 2.39, 13.1], [3.08, 5.09, 13.46], [0.0, 0.62, 13.46], [5.21, 3.32, 13.83], [4.04, 7.79, 13.83], [5.2, 5.76, 14.16], [4.05, 1.29, 14.16], [2.13, 0.18, 15.21], [0.96, 4.64, 15.21], [3.08, 2.75, 15.69], [0.0, 7.22, 15.69], [4.04, 5.33, 16.17], [5.21, 0.86, 16.17], [0.97, 8.68, 17.22], [2.12, 4.21, 17.22], [0.96, 2.18, 17.56], [2.13, 6.65, 17.56], [3.08, 0.41, 17.92], [0.0, 4.88, 17.92], [5.21, 7.58, 18.29], [4.04, 3.11, 18.29], [5.2, 1.08, 18.62], [4.05, 5.55, 18.62], [2.13, 4.44, 19.67], [0.96, 8.9, 19.67], [3.08, 7.01, 20.15], [0.0, 2.54, 20.15], [4.04, 0.65, 20.63], [5.21, 5.12, 20.63], [0.97, 4.01, 21.69], [2.12, 8.47, 21.69], [0.96, 6.44, 22.02], [2.13, 1.98, 22.02], [3.08, 4.67, 22.38], [0.0, 0.21, 22.38], [5.21, 2.91, 22.75], [4.04, 7.37, 22.75], [5.2, 5.34, 23.08], [4.05, 0.87, 23.08], [2.13, 8.69, 24.16], [0.97, 4.23, 24.11], [3.1, 2.33, 24.6], [0.04, 6.77, 24.65], [4.04, 4.92, 25.1], [5.2, 0.41, 25.07], [0.98, 8.25, 26.18], [2.14, 3.82, 26.1], [1.0, 1.76, 26.43], [2.2, 6.26, 26.61], [3.1, 8.85, 26.98], [6.14, 4.43, 26.78], [5.2, 7.11, 27.3], [3.95, 2.63, 27.18], [5.23, 0.63, 27.45], [4.05, 5.06, 27.6], [1.97, 4.15, 28.46], [0.93, 8.55, 28.61], [6.01, 2.32, 28.9], [1.47, 3.71, 41.05], [0.84, 6.07, 40.72], [1.19, 1.34, 40.6], [2.74, 7.76, 40.66], [3.34, 5.12, 40.74], [3.5, 2.53, 40.38], [4.76, 0.33, 40.33], [5.59, 3.81, 39.91], [4.82, 6.72, 39.83], [0.64, 8.17, 39.39], [2.68, 0.58, 38.75], [1.94, 3.3, 38.59], [2.65, 6.94, 38.35], [3.99, 4.75, 38.23], [4.41, 2.09, 38.08], [4.82, 8.42, 37.87], [6.14, 6.2, 37.82], [0.72, 0.97, 37.42], [6.08, 3.63, 37.32], [1.96, 5.08, 36.79], [3.97, 6.51, 36.27], [3.18, 0.24, 36.24], [3.94, 3.93, 35.85], [5.25, 1.69, 35.73], [5.68, 8.02, 35.57], [6.11, 5.41, 35.41], [1.25, 3.17, 35.29], [2.02, 6.87, 34.9], [1.23, 0.58, 34.86], [3.24, 2.03, 34.31], [5.27, 3.48, 33.81], [4.47, 6.18, 33.7], [5.23, 0.88, 33.33], [0.38, 7.61, 33.17], [0.81, 5.01, 33.08], [1.27, 2.38, 32.87], [2.54, 0.12, 32.8], [3.32, 3.89, 32.42], [2.55, 6.48, 32.28], [4.52, 7.91, 31.72], [0.28, 0.5, 31.22], [5.72, 3.1, 31.35], [0.39, 6.78, 30.75], [1.65, 4.59, 30.8], [2.16, 1.93, 30.48], [2.38, 8.27, 30.47], [3.7, 6.19, 29.77], [4.37, 0.34, 29.59], [3.85, 3.58, 29.9], [5.86, 4.88, 29.35]], "largest_force_eV_per_A": 0.026}, "notes_on_the_results": {"warnings": ["Alone, the slab of FeGa₃ has states deep in its gap, as a face that isn't fully reconstructed does. Its bare levels, the dipole and the work may therefore be far from a real surface's, and so may the line-up where the crystals hardly bond."]}, "run_times": ["structure search with the learned potential PET-MAD and D3 (130 atoms): 790 s on 16 vCPUs (AMD EPYC).", "r²SCAN+rVV10 potentials and edges of a bulk crystal in our DFT code (16 atoms): 7 s on 16 vCPUs (AMD EPYC).", "HSE06 band edges of a bulk crystal in our DFT code (16 atoms): 9 s on 60 vCPUs (AMD EPYC).", "r²SCAN+rVV10 relaxation of a slab in our DFT code, 7 runs (50 to 130 atoms): 84 to 648 s each on 16 vCPUs (Intel Xeon).", "r²SCAN+rVV10 single point of a slab in our DFT code, 7 runs (50 to 130 atoms): 170 to 782 s each on 16 vCPUs (Intel Xeon)."]}